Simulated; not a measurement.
{"formula": "RaRuF6", "space_group": "R-3m", "property": "Bader charges", "method": {"name": "r²SCAN, with Bader's analysis of the density", "program": "our DFT code", "known_error": "In our tests on over 100 crystals, our DFT code's and VASP's mean charges of an element differed by 0.01 e in the median, and by about 0.3 e at most, in perchlorates, where our DFT code's match a calculation with all the electrons."}, "notes": ["A Bader charge is not an oxidation state: in a salt it's usually smaller, and in an alloy it also counts how the atoms share the space.", "Our own script averages the atoms' charges, and gives any maximum of the density on a bond between two like atoms of a non-metal or metalloid to those atoms.", "The values leave out spin–orbit coupling.", "The remaining notes are on the crystal's structure and ground state.", "Nearly all the compounds of Ra from which the hull is built are copies of like elements' compounds, so a missing competing phase is likelier than usual.", "The magnetic orders were compared without spin–orbit coupling, which is strong on Ru, and can change which is lowest.", "r²SCAN can choose the wrong magnetic order, or give one to a crystal that really has none."], "caution": "The crystal's structure or ground state is in some doubt; see the notes after the results.", "values": {"mean_charges_e": {"Ra": 1.82, "Ru": 2.2, "F": -0.67}, "mean_basin_volumes_Å3": {"Ra": 26.4, "Ru": 10.4, "F": 14.4}}, "structure": {"cell": {"a": 7.645, "c": 7.303}, "sites": [["Ra", "3a", 0, 0, 0], ["Ru", "3b", 0, 0, 0.5], ["F", "18h", 0.1174, 0.8826, 0.6554]], "relaxed_in": "r²SCAN", "starting_structure": "a guess, made by putting other elements into another crystal's structure, with its cell estimated from like compounds, by learned potentials and a fit to DFT's volumes"}, "ground_state": {"method": "r²SCAN", "program": "our DFT code", "energy_above_hull_meV_per_atom": 0, "magnetic_order": "antiferromagnetic", "kind_of_order_is_decided_in_this_method": false}, "notes_on_the_results": {"notes": ["The remaining notes are on the crystal's structure and ground state.", "The magnetic order is undecided, since the lowest states are too close to rank with confidence.", "Without a U, the gap in r²SCAN of a compound with moments on an open d shell can be several times too narrow."]}, "run_times": {"this_property": ["Our DFT code, r²SCAN single point with Bader charges (16 atoms, 250 k-points, spin-polarised): 35 s on 16 vCPUs (Intel Xeon)."]}}